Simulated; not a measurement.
{"series": "Adsorption of C2H4 on rutile SnO₂(110)", "what_changes": "how the surface is ended", "about": "These values are gathered from the members' own records, and the series may have further members that aren't given here. A pair of members is compared in the methods that have both. The methods disagree on it if two put it in opposite orders, each by more than any stated margin, and it's otherwise too close to tell if one is within that margin. Signs are counted likewise. A percentage is null where the mean size is within the margin. Agreement between methods doesn't show that they're right.", "quantities": [{"quantity": "adsorption energy, in eV", "methods_and_checks": ["Plane-wave PAW DFT, with one adsorbate in a periodic slab's cell. A learned potential proposed the poses, r²SCAN+rVV10 relaxed the best, and the other functionals took its lowest structure, which they relaxed again on metals and left as it was elsewhere, so another form may be lower in them. Each value is for the lowest structure found in which the adsorbate stays whole, counted from the clean slab and the free adsorbate, and is negative for binding. A member that reacted in every start, or in effect in its lowest structure, is missing. Reactions weren't searched for and no barrier was calculated, so a member with no remark on a lower product may be only metastable too. Members can also differ in their cell, as each one's coverage shows, and unlike surfaces in their slab's thickness and in how fully they're ended."], "members": [{"member": "bare rutile SnO₂(110)", "note": "0.8 per nm²; C bonded to the surface's Sn at 2.18 Å", "r²SCAN+rVV10": -1.69, "rev-vdW-DF2": -1.45, "RPBE-D3": -1.21, "HSE06-D3": -1.8, "ωB97M-V": -1.75}, {"member": "fluorinated rutile SnO₂(110), with 4.7 terminal F and 4.7 bridging F per nm²", "note": "0.8 per nm²; no bond to the surface; its class is unchecked against measurements", "r²SCAN+rVV10": -0.43, "rev-vdW-DF2": -0.44, "RPBE-D3": -0.4, "HSE06-D3": -0.39, "ωB97M-V": -0.35}, {"member": "hydroxylated rutile SnO₂(110), with 4.7 terminal OH and 4.7 bridging OH per nm²", "note": "0.8 per nm²; no bond to the surface; its class is unchecked against measurements", "r²SCAN+rVV10": -0.29, "rev-vdW-DF2": -0.26, "RPBE-D3": -0.28, "HSE06-D3": -0.32, "ωB97M-V": -0.28}], "agreement": {"margin": 0.05, "all methods": {"on_each_member's_sign": {"agree": 3, "disagree": 0}, "on_each_pair's_order": {"agree": 3, "disagree": 0}}, "rev-vdW-DF2 against r²SCAN+rVV10": {"on_each_member's_sign": {"agree": 3, "disagree": 0}, "on_each_pair's_order": {"agree": 3, "disagree": 0}, "mean_difference": 0.0867, "mean_absolute_difference_as_percent_of_the_mean_size": 11.6, "mean_absolute_difference_in_changes_between_members_as_percent_of_their_mean_size": 17.9}, "RPBE-D3 against r²SCAN+rVV10": {"on_each_member's_sign": {"agree": 3, "disagree": 0}, "on_each_pair's_order": {"agree": 3, "disagree": 0}, "mean_difference": 0.173, "mean_absolute_difference_as_percent_of_the_mean_size": 21.6, "mean_absolute_difference_in_changes_between_members_as_percent_of_their_mean_size": 33.6}, "HSE06-D3 against r²SCAN+rVV10": {"on_each_member's_sign": {"agree": 3, "disagree": 0}, "on_each_pair's_order": {"agree": 3, "disagree": 0}, "mean_difference": -0.0333, "mean_absolute_difference_as_percent_of_the_mean_size": 7.5, "mean_absolute_difference_in_changes_between_members_as_percent_of_their_mean_size": 10.7}, "ωB97M-V against r²SCAN+rVV10": {"on_each_member's_sign": {"agree": 3, "disagree": 0}, "on_each_pair's_order": {"agree": 3, "disagree": 0}, "mean_difference": 0.01, "mean_absolute_difference_as_percent_of_the_mean_size": 6.2, "mean_absolute_difference_in_changes_between_members_as_percent_of_their_mean_size": 10.0}}}]}